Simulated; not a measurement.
{"formula": "BaNi2S4", "space_group": "P2_1/m", "property": "Bader charges", "method": {"name": "r²SCAN, with Bader's analysis of the density", "program": "our DFT code", "known_error": "In our tests on over 100 crystals, our DFT code's and VASP's mean charges of an element differed by 0.01 e in the median, and by about 0.3 e at most, in perchlorates, where our DFT code's match a calculation with all the electrons."}, "notes": ["Sites are numbered by element in the order of the structure's list, and are given only where an element's atoms differ by 0.05 e or more.", "A Bader charge is not an oxidation state: in a salt it's usually smaller, and in an alloy it also counts how the atoms share the space.", "Our own script averages the atoms' charges, and gives any maximum of the density on a bond between two like atoms of a non-metal or metalloid to those atoms."], "values": {"mean_charges_e": {"Ba": 1.5, "Ni": 0.53, "S": -0.64}, "charges_of_unlike_sites_e": {"Ni1": 0.49, "Ni2": 0.56, "S1": -0.39, "S2": -0.7, "S3": -0.73}, "mean_basin_volumes_Å3": {"Ba": 25.8, "Ni": 13.6, "S": 22.4}}, "structure": {"cell": {"a": 6.495, "b": 6.515, "c": 7.145, "beta": 109.43}, "sites": [["Ba", "2e", 0.2825, 0.25, 0.4927], ["Ni", "2a", 0, 0, 0], ["Ni", "2e", 0.5125, 0.25, 0.0079], ["S", "2e", 0.0254, 0.25, 0.8004], ["S", "2e", 0.7909, 0.25, 0.5134], ["S", "4f", 0.3595, 0.0034, 0.1237]], "relaxed_in": "r²SCAN", "starting_structure": "a guess, made by putting other elements into another crystal's structure, and relaxing or resizing it with learned potentials"}, "ground_state": {"method": "r²SCAN", "program": "our DFT code", "energy_above_hull_meV_per_atom": 33, "magnetic_order": "none"}, "notes_on_the_results": {"notes": ["The remaining notes are on the crystal's structure and ground state.", "At its size, the gap in r²SCAN is typically 20 to 40% too narrow, by our tests, and can be under half the real one."]}, "run_times": {"this_property": ["Our DFT code, r²SCAN single point with Bader charges (14 atoms, 150 k-points): 13 s on 16 vCPUs (AMD EPYC)."]}}